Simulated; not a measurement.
{"formula": "Sn4I7Br", "space_group": "P3m1", "property": "Bader charges", "method": {"name": "r²SCAN+rVV10, with Bader's analysis of the density", "program": "our DFT code", "known_error": "In our tests on over 100 crystals, our DFT code's and VASP's mean charges of an element differed by 0.01 e in the median, and by about 0.3 e at most, in perchlorates, where our DFT code's match a calculation with all the electrons."}, "notes": ["Sites are numbered by element in the order of the structure's list, and are given only where an element's atoms differ by 0.05 e or more.", "A Bader charge is not an oxidation state: in a salt it's usually smaller, and in an alloy it also counts how the atoms share the space.", "Our own script averages the atoms' charges, and gives any maximum of the density on a bond between two like atoms of a non-metal or metalloid to those atoms.", "The values leave out spin–orbit coupling.", "The remaining notes are on the crystal's structure and ground state.", "The gap of a halide in r²SCAN+rVV10 is typically 25 to 35% too narrow, by our tests.", "With spin–orbit coupling a gap in r²SCAN+rVV10 is usually too narrow, so it needn't be nearer the real one than the gap without."], "structure": {"cell": {"a": 4.456, "c": 27.732}, "sites": [["Sn", "1a", 0, 0, 0], ["Sn", "1a", 0, 0, 0.2549], ["Sn", "1b", "1/3", "2/3", 0.4909], ["Sn", "1b", "1/3", "2/3", 0.7452], ["I", "1a", 0, 0, 0.5585], ["I", "1a", 0, 0, 0.8128], ["I", "1b", "1/3", "2/3", 0.0676], ["I", "1c", "2/3", "1/3", 0.187], ["I", "1c", "2/3", "1/3", 0.4236], ["I", "1c", "2/3", "1/3", 0.6778], ["I", "1c", "2/3", "1/3", 0.9326], ["Br", "1b", "1/3", "2/3", 0.3112]], "relaxed_in": "r²SCAN+rVV10", "starting_structure": "a guess, made by putting other elements into another crystal's structure, and relaxing or resizing it with learned potentials"}, "values": {"mean_charges_e": {"Sn": 0.99, "I": -0.48, "Br": -0.6}, "charges_of_unlike_sites_e": {"Sn1": 0.96, "Sn2": 1.08, "Sn3": 0.96, "Sn4": 0.96}, "mean_basin_volumes_Å3": {"Sn": 25.0, "I": 47.9, "Br": 39.2}}, "ground_state": {"method": "r²SCAN+rVV10", "program": "our DFT code", "energy_above_hull_meV_per_atom": 10, "magnetic_order": "none"}, "run_times": {"this_property": ["Our DFT code, r²SCAN+rVV10 single point with Bader charges (12 atoms, 144 k-points): 89 s on 4 vCPUs (Intel Xeon)."]}}